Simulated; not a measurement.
{"series": "One layer of GaS on one polar layer", "what_changes": "the polar layer, and with it that layer's strain", "about": "These values are gathered from the members' own records, and the series may have further members that aren't given here. A pair of members is compared in the methods that have both. The methods disagree on it if two put it in opposite orders, each by more than any stated margin, and it's otherwise too close to tell if one is within that margin. Signs are counted likewise. A percentage is null where the mean size is within the margin. Agreement between methods doesn't show that they're right.", "quantities": [{"quantity": "the change in energy as the polar layer's dipole turns towards the semiconductor, in meV/Å²", "methods_and_checks": ["Plane-wave PAW DFT in VASP, for free-standing layers with static nuclei, each in its method's own structure. Any values in HSE06 or the RPA are instead single points on the r²SCAN+rVV10 structures. Each layer's type of structure is assumed, and it may never have been made in that form. These junctions weren't checked against measurements."], "members": [{"member": "CuBiP₂S₆, strained by −0.89%", "note": "Its own record lists a doubt.", "r²SCAN+rVV10": -1.11, "rev-vdW-DF2": -0.84, "optB86b-vdW": -0.84, "HSE06-D3(BJ)": -2.42}, {"member": "CuGaP₂Se₆, strained by −1.94%", "note": "In optB86b-vdW the polar layer doesn't keep both polarities, so that method's values are left out. Its own record lists a doubt.", "r²SCAN+rVV10": -0.96, "rev-vdW-DF2": -0.81, "HSE06-D3(BJ)": -2.37}, {"member": "CuInP₂S₆, strained by +1.77%", "note": "Its own record lists a doubt.", "r²SCAN+rVV10": -1.73, "rev-vdW-DF2": -1.51, "optB86b-vdW": -1.48, "HSE06-D3(BJ)": -3.56}, {"member": "α-In₂Se₃, strained by +2.53%", "r²SCAN+rVV10": 0.48, "rev-vdW-DF2": 0.65, "optB86b-vdW": 0.57, "HSE06-D3(BJ)": 0.63}, {"member": "α-In₂Se₃-type Ga₂S₃, strained by −0.46%", "r²SCAN+rVV10": 0.32, "rev-vdW-DF2": 0.69, "optB86b-vdW": 0.57, "HSE06-D3(BJ)": 0.57}, {"member": "α-In₂Se₃-type Ga₂Te₃, strained by +0.89%", "note": "In rev-vdW-DF2 with spin–orbit coupling a gap is under 0.15 eV, or closed. So small a gap is rough, since the k-mesh and the smearing can move it by a few hundredths of an eV or more. Its own record lists a doubt.", "r²SCAN+rVV10": 0.58, "rev-vdW-DF2": 0.69, "optB86b-vdW": 0.61, "HSE06-D3(BJ)": 0.74}], "agreement": {"margin": 0.05, "all methods": {"on_each_member's_sign": {"agree": 6, "disagree": 0}, "on_each_pair's_order": {"agree": 11, "disagree": 0, "too_close_to_tell": 4}}, "rev-vdW-DF2 against r²SCAN+rVV10": {"on_each_member's_sign": {"agree": 6, "disagree": 0}, "on_each_pair's_order": {"agree": 11, "disagree": 0, "too_close_to_tell": 4}, "mean_difference": 0.215, "mean_absolute_difference_as_percent_of_the_mean_size": 24.9, "mean_absolute_difference_in_changes_between_members_as_percent_of_their_mean_size": 9.7}, "HSE06-D3(BJ) against r²SCAN+rVV10": {"on_each_member's_sign": {"agree": 6, "disagree": 0}, "on_each_pair's_order": {"agree": 14, "disagree": 0, "too_close_to_tell": 1}, "mean_difference": -0.665, "mean_absolute_difference_as_percent_of_the_mean_size": 98.6, "mean_absolute_difference_in_changes_between_members_as_percent_of_their_mean_size": 94.1}, "optB86b-vdW against r²SCAN+rVV10": {"on_each_member's_sign": {"agree": 5, "disagree": 0}, "on_each_pair's_order": {"agree": 7, "disagree": 0, "too_close_to_tell": 3}, "mean_difference": 0.178, "mean_absolute_difference_as_percent_of_the_mean_size": 21.1, "mean_absolute_difference_in_changes_between_members_as_percent_of_their_mean_size": 10.3}}}, {"quantity": "the change in the potential's step as the polar layer's dipole turns towards the semiconductor, in V", "methods_and_checks": ["Plane-wave PAW DFT in VASP, for free-standing layers with static nuclei, each in its method's own structure. Any values in HSE06 or the RPA are instead single points on the r²SCAN+rVV10 structures. Each layer's type of structure is assumed, and it may never have been made in that form. These junctions weren't checked against measurements."], "members": [{"member": "CuBiP₂S₆, strained by −0.89%", "note": "Its own record lists a doubt.", "r²SCAN+rVV10": 0.611, "rev-vdW-DF2": 0.583, "optB86b-vdW": 0.577, "HSE06-D3(BJ)": 0.614}, {"member": "CuGaP₂Se₆, strained by −1.94%", "note": "In optB86b-vdW the polar layer doesn't keep both polarities, so that method's values are left out. Its own record lists a doubt.", "r²SCAN+rVV10": 0.679, "rev-vdW-DF2": 0.565, "HSE06-D3(BJ)": 0.675}, {"member": "CuInP₂S₆, strained by +1.77%", "note": "Its own record lists a doubt.", "r²SCAN+rVV10": 1.061, "rev-vdW-DF2": 0.903, "optB86b-vdW": 0.9, "HSE06-D3(BJ)": 1.087}, {"member": "α-In₂Se₃, strained by +2.53%", "r²SCAN+rVV10": 2.555, "rev-vdW-DF2": 2.125, "optB86b-vdW": 2.158, "HSE06-D3(BJ)": 2.635}, {"member": "α-In₂Se₃-type Ga₂S₃, strained by −0.46%", "r²SCAN+rVV10": 3.179, "rev-vdW-DF2": 2.784, "optB86b-vdW": 2.822, "HSE06-D3(BJ)": 3.335}, {"member": "α-In₂Se₃-type Ga₂Te₃, strained by +0.89%", "note": "In rev-vdW-DF2 with spin–orbit coupling a gap is under 0.15 eV, or closed. So small a gap is rough, since the k-mesh and the smearing can move it by a few hundredths of an eV or more. Its own record lists a doubt.", "r²SCAN+rVV10": 1.664, "rev-vdW-DF2": 1.352, "optB86b-vdW": 1.382, "HSE06-D3(BJ)": 1.729}], "agreement": {"margin": 0.01, "all methods": {"on_each_member's_sign": {"agree": 6, "disagree": 0}, "on_each_pair's_order": {"agree": 14, "disagree": 1}}, "rev-vdW-DF2 against r²SCAN+rVV10": {"on_each_member's_sign": {"agree": 6, "disagree": 0}, "on_each_pair's_order": {"agree": 14, "disagree": 1}, "mean_difference": -0.24, "mean_absolute_difference_as_percent_of_the_mean_size": 14.7, "mean_absolute_difference_in_changes_between_members_as_percent_of_their_mean_size": 15.8}, "HSE06-D3(BJ) against r²SCAN+rVV10": {"on_each_member's_sign": {"agree": 6, "disagree": 0}, "on_each_pair's_order": {"agree": 15, "disagree": 0}, "mean_difference": 0.0543, "mean_absolute_difference_as_percent_of_the_mean_size": 3.4, "mean_absolute_difference_in_changes_between_members_as_percent_of_their_mean_size": 5.6}, "optB86b-vdW against r²SCAN+rVV10": {"on_each_member's_sign": {"agree": 5, "disagree": 0}, "on_each_pair's_order": {"agree": 10, "disagree": 0}, "mean_difference": -0.246, "mean_absolute_difference_as_percent_of_the_mean_size": 13.6, "mean_absolute_difference_in_changes_between_members_as_percent_of_their_mean_size": 13.9}}}, {"quantity": "the rise of the mean electrostatic potential at the semiconductor's atoms against the polar layer's as the polar layer's dipole turns towards the semiconductor, in V", "methods_and_checks": ["Plane-wave PAW DFT in VASP, for free-standing layers with static nuclei, each in its method's own structure. Any values in HSE06 or the RPA are instead single points on the r²SCAN+rVV10 structures. Each layer's type of structure is assumed, and it may never have been made in that form. These junctions weren't checked against measurements."], "members": [{"member": "CuBiP₂S₆, strained by −0.89%", "note": "Its own record lists a doubt.", "r²SCAN+rVV10": 0.336, "rev-vdW-DF2": 0.32, "optB86b-vdW": 0.313, "HSE06": 0.335}, {"member": "CuGaP₂Se₆, strained by −1.94%", "note": "In optB86b-vdW the polar layer doesn't keep both polarities, so that method's values are left out. Its own record lists a doubt.", "r²SCAN+rVV10": 0.316, "rev-vdW-DF2": 0.253, "rev-vdW-DF2 with spin–orbit coupling": 0.251, "HSE06": 0.315}, {"member": "CuInP₂S₆, strained by +1.77%", "note": "Its own record lists a doubt.", "r²SCAN+rVV10": 0.577, "rev-vdW-DF2": 0.491, "rev-vdW-DF2 with spin–orbit coupling": 0.49, "optB86b-vdW": 0.486, "HSE06": 0.592}, {"member": "α-In₂Se₃, strained by +2.53%", "r²SCAN+rVV10": 1.252, "rev-vdW-DF2": 1.021, "rev-vdW-DF2 with spin–orbit coupling": 1.017, "optB86b-vdW": 1.041, "HSE06": 1.3}, {"member": "α-In₂Se₃-type Ga₂S₃, strained by −0.46%", "r²SCAN+rVV10": 1.575, "rev-vdW-DF2": 1.367, "rev-vdW-DF2 with spin–orbit coupling": 1.367, "optB86b-vdW": 1.389, "HSE06": 1.659}, {"member": "α-In₂Se₃-type Ga₂Te₃, strained by +0.89%", "note": "In rev-vdW-DF2 with spin–orbit coupling a gap is under 0.15 eV, or closed. So small a gap is rough, since the k-mesh and the smearing can move it by a few hundredths of an eV or more. Its own record lists a doubt.", "r²SCAN+rVV10": 0.811, "rev-vdW-DF2": 0.647, "rev-vdW-DF2 with spin–orbit coupling": 0.626, "optB86b-vdW": 0.664, "HSE06": 0.851}], "agreement": {"margin": 0.01, "all methods": {"on_each_member's_sign": {"agree": 6, "disagree": 0}, "on_each_pair's_order": {"agree": 15, "disagree": 0}}, "rev-vdW-DF2 against r²SCAN+rVV10": {"on_each_member's_sign": {"agree": 6, "disagree": 0}, "on_each_pair's_order": {"agree": 15, "disagree": 0}, "mean_difference": -0.128, "mean_absolute_difference_as_percent_of_the_mean_size": 15.8, "mean_absolute_difference_in_changes_between_members_as_percent_of_their_mean_size": 17.1}, "HSE06 against r²SCAN+rVV10": {"on_each_member's_sign": {"agree": 6, "disagree": 0}, "on_each_pair's_order": {"agree": 15, "disagree": 0}, "mean_difference": 0.0308, "mean_absolute_difference_as_percent_of_the_mean_size": 3.9, "mean_absolute_difference_in_changes_between_members_as_percent_of_their_mean_size": 6.4}, "optB86b-vdW against r²SCAN+rVV10": {"on_each_member's_sign": {"agree": 5, "disagree": 0}, "on_each_pair's_order": {"agree": 10, "disagree": 0}, "mean_difference": -0.132, "mean_absolute_difference_as_percent_of_the_mean_size": 14.5, "mean_absolute_difference_in_changes_between_members_as_percent_of_their_mean_size": 14.9}, "rev-vdW-DF2 with spin–orbit coupling against r²SCAN+rVV10": {"on_each_member's_sign": {"agree": 5, "disagree": 0}, "on_each_pair's_order": {"agree": 10, "disagree": 0}, "mean_difference": -0.156, "mean_absolute_difference_as_percent_of_the_mean_size": 17.2, "mean_absolute_difference_in_changes_between_members_as_percent_of_their_mean_size": 14.4}}}, {"quantity": "the rise of the semiconductor's conduction edge against the polar layer's as the polar layer's dipole turns towards the semiconductor, in eV", "methods_and_checks": ["Plane-wave PAW DFT in VASP, for free-standing layers with static nuclei, each in its method's own structure. Any values in HSE06 or the RPA are instead single points on the r²SCAN+rVV10 structures. Each layer's type of structure is assumed, and it may never have been made in that form. These junctions weren't checked against measurements."], "members": [{"member": "CuBiP₂S₆, strained by −0.89%", "note": "Its own record lists a doubt.", "r²SCAN+rVV10": -0.3, "HSE06": -0.299}, {"member": "CuGaP₂Se₆, strained by −1.94%", "note": "In optB86b-vdW the polar layer doesn't keep both polarities, so that method's values are left out. Its own record lists a doubt.", "r²SCAN+rVV10": -0.38}, {"member": "CuInP₂S₆, strained by +1.77%", "note": "Its own record lists a doubt.", "r²SCAN+rVV10": -0.656, "HSE06": -0.669}, {"member": "α-In₂Se₃, strained by +2.53%", "r²SCAN+rVV10": -1.275, "rev-vdW-DF2 with spin–orbit coupling": -1.014, "HSE06": -1.289}, {"member": "α-In₂Se₃-type Ga₂Te₃, strained by +0.89%", "note": "In rev-vdW-DF2 with spin–orbit coupling a gap is under 0.15 eV, or closed. So small a gap is rough, since the k-mesh and the smearing can move it by a few hundredths of an eV or more. Its own record lists a doubt.", "rev-vdW-DF2": -0.685, "rev-vdW-DF2 with spin–orbit coupling": -0.652, "optB86b-vdW": -0.702, "HSE06": -0.884}], "agreement": {"margin": 0.02, "all methods": {"on_each_member's_sign": {"agree": 4, "disagree": 0}, "on_each_pair's_order": {"agree": 4, "disagree": 0}}, "HSE06 against r²SCAN+rVV10": {"on_each_member's_sign": {"agree": 3, "disagree": 0}, "on_each_pair's_order": {"agree": 3, "disagree": 0}, "mean_difference": -0.00867, "mean_absolute_difference_as_percent_of_the_mean_size": 1.3, "mean_absolute_difference_in_changes_between_members_as_percent_of_their_mean_size": 1.5}}}, {"quantity": "the gap with the dipole towards the semiconductor, in eV", "methods_and_checks": ["Plane-wave PAW DFT in VASP, for free-standing layers with static nuclei, each in its method's own structure. Any values in HSE06 or the RPA are instead single points on the r²SCAN+rVV10 structures. Each layer's type of structure is assumed, and it may never have been made in that form. These junctions weren't checked against measurements."], "members": [{"member": "CuBiP₂S₆, strained by −0.89%", "note": "Its own record lists a doubt.", "r²SCAN+rVV10": 2.224, "rev-vdW-DF2": 1.971, "optB86b-vdW": 2.028, "HSE06": 2.757}, {"member": "CuGaP₂Se₆, strained by −1.94%", "note": "In optB86b-vdW the polar layer doesn't keep both polarities, so that method's values are left out. Its own record lists a doubt.", "r²SCAN+rVV10": 1.35, "rev-vdW-DF2": 0.882, "rev-vdW-DF2 with spin–orbit coupling": 0.819, "HSE06": 1.985}, {"member": "CuInP₂S₆, strained by +1.77%", "note": "Its own record lists a doubt.", "r²SCAN+rVV10": 1.989, "rev-vdW-DF2": 1.488, "rev-vdW-DF2 with spin–orbit coupling": 1.476, "optB86b-vdW": 1.534, "HSE06": 2.691}, {"member": "α-In₂Se₃, strained by +2.53%", "r²SCAN+rVV10": 1.103, "rev-vdW-DF2": 0.681, "rev-vdW-DF2 with spin–orbit coupling": 0.669, "optB86b-vdW": 0.72, "HSE06": 1.471}, {"member": "α-In₂Se₃-type Ga₂S₃, strained by −0.46%", "r²SCAN+rVV10": 1.776, "rev-vdW-DF2": 1.462, "rev-vdW-DF2 with spin–orbit coupling": 1.461, "optB86b-vdW": 1.5, "HSE06": 2.227}, {"member": "α-In₂Se₃-type Ga₂Te₃, strained by +0.89%", "note": "In rev-vdW-DF2 with spin–orbit coupling a gap is under 0.15 eV, or closed. So small a gap is rough, since the k-mesh and the smearing can move it by a few hundredths of an eV or more. Its own record lists a doubt.", "r²SCAN+rVV10": 0.46, "HSE06": 0.795}]}, {"quantity": "the gap with the dipole away from the semiconductor, in eV", "methods_and_checks": ["Plane-wave PAW DFT in VASP, for free-standing layers with static nuclei, each in its method's own structure. Any values in HSE06 or the RPA are instead single points on the r²SCAN+rVV10 structures. Each layer's type of structure is assumed, and it may never have been made in that form. These junctions weren't checked against measurements."], "members": [{"member": "CuBiP₂S₆, strained by −0.89%", "note": "Its own record lists a doubt.", "r²SCAN+rVV10": 2.271, "rev-vdW-DF2": 1.954, "optB86b-vdW": 1.979, "HSE06": 2.802}, {"member": "CuGaP₂Se₆, strained by −1.94%", "note": "In optB86b-vdW the polar layer doesn't keep both polarities, so that method's values are left out. Its own record lists a doubt.", "r²SCAN+rVV10": 1.317, "rev-vdW-DF2": 0.851, "rev-vdW-DF2 with spin–orbit coupling": 0.789, "HSE06": 1.97}, {"member": "CuInP₂S₆, strained by +1.77%", "note": "Its own record lists a doubt.", "r²SCAN+rVV10": 1.725, "rev-vdW-DF2": 1.244, "rev-vdW-DF2 with spin–orbit coupling": 1.242, "optB86b-vdW": 1.305, "HSE06": 2.262}, {"member": "α-In₂Se₃, strained by +2.53%", "r²SCAN+rVV10": 0.783, "rev-vdW-DF2": 0.542, "rev-vdW-DF2 with spin–orbit coupling": 0.525, "optB86b-vdW": 0.581, "HSE06": 1.166}, {"member": "α-In₂Se₃-type Ga₂S₃, strained by −0.46%", "r²SCAN+rVV10": 1.455, "rev-vdW-DF2": 1.176, "rev-vdW-DF2 with spin–orbit coupling": 1.174, "optB86b-vdW": 1.225, "HSE06": 1.985}, {"member": "α-In₂Se₃-type Ga₂Te₃, strained by +0.89%", "note": "In rev-vdW-DF2 with spin–orbit coupling a gap is under 0.15 eV, or closed. So small a gap is rough, since the k-mesh and the smearing can move it by a few hundredths of an eV or more. Its own record lists a doubt.", "r²SCAN+rVV10": 0.454, "HSE06": 0.795}]}, {"quantity": "the rise of the semiconductor's valence edge against the polar layer's as the polar layer's dipole turns towards the semiconductor, in eV", "methods_and_checks": ["Plane-wave PAW DFT in VASP, for free-standing layers with static nuclei, each in its method's own structure. Any values in HSE06 or the RPA are instead single points on the r²SCAN+rVV10 structures. Each layer's type of structure is assumed, and it may never have been made in that form. These junctions weren't checked against measurements."], "members": [{"member": "CuGaP₂Se₆, strained by −1.94%", "note": "In optB86b-vdW the polar layer doesn't keep both polarities, so that method's values are left out. Its own record lists a doubt.", "HSE06": -0.327}, {"member": "CuInP₂S₆, strained by +1.77%", "note": "Its own record lists a doubt.", "HSE06": -0.531}]}]}